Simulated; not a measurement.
{"property": "nucleation of a metal on a surface: a small cluster, flat against heaped", "metal": "Rh", "atoms": 6, "substrate": "monolayer MoTe₂", "series": ["Rh clusters on monolayer MoTe₂, by the number of atoms", "Clusters of 6 atoms on monolayer MoTe₂, by the metal", "Clusters of 6 Rh atoms, by the substrate"], "slab": "It's one free-standing layer. Its cell has 48 atoms.", "method": "Plane-wave PAW DFT, with a dipole correction, a 2×2 k-mesh and 0.03 eV of Gaussian smearing, from which the energies are extrapolated to none. r²SCAN+rVV10 (cutoff 450 eV) chose the structures. PBEsol (420 eV) and rev-vdW-DF2 (420 eV) relaxed those again wherever they give a value, with no wider search. Each of these has its own lattice constant. HSE06+D3(BJ) (420 eV) gives single points on r²SCAN+rVV10's structures. In the DFT code each final energy had a search for lower electronic states with collinear spins, which doesn't try every magnetic order. There is no spin–orbit, zero-point or thermal term, and no vibrations were calculated. The free atom is in each method's lowest state, which needn't be the real atom's.", "search": "The learned potentials PET-MAD-S v1.6.0 and PET-OMat-S v1.0.0 (with D3) and a third one relaxed 490 random, grown and altered starts, and any that split or came within 4.3 Å of its periodic image was dropped. r²SCAN+rVV10 at 450 eV on a 1×1 k-mesh shifted off Γ began to relax 21 of their low structures, and went on with 8, of which 3 had the full settings. A potential also chose some of the relaxations' steps, but every structure here ends on DFT's own forces (at most 0.06 eV/Å, or 0.08 in the other relaxed methods).", "definitions": "A cluster is heaped if an atom sits on top of others, or stands over 1.2 Å above one and clearly further from the slab, so an upright one counts. Any other is called flat, and can be tilted, puckered or even three-dimensional. Either may be a saddle. One under which a bond of the slab has parted counts apart, as reacted. Reactions, alloying and defects weren't searched for. But for their difference, the energies are of the lower of flat and heaped, and a positive binding is a gain.", "known_errors": "This method missed our own marks against measurements. In r²SCAN+rVV10, dimers' binding on metals had a median error of 47% (0.09 eV; always guessing the measured median gives 34%), too strong in 6 of 14, with the right sign in 10 of 11 changes over 0.1 eV. Lone atoms' binding, nearly all on metals, had a median error of 26% (0.53 eV; always guessing the measured median gives 15%), too strong in 21 of 26, with the right sign in 48 of 62 changes over 0.1 eV. Whether the flat cluster of six is the lower gave the observed wetting in 50 of 59 pairs, and wrongly said 'wets' in 9 and 'does not wet' in 0, while guessing that metals alone are wetted gets 50. No nitride, silica or passivated face was among these. A search of twice the effort from another seed, on 25 random pairs of this sort, ended over 0.1 eV lower for 8 of 129 structures and as much higher for 1 (by at most 1.2 eV, or 11% of that one's binding against free atoms). It found 6 forms that the first hadn't, and missed 3. With a denser mesh (and a metal one layer thicker) or a wider sheet, the binding per atom of 12 clusters of four against free atoms moved by at most 0.09 eV (2%). Heaped less flat moved by at most 0.11 eV (10% of its mean size), but for one case whose new search missed the lowest heap, by 2.0 eV.", "doubts": ["Some of these results are doubtful; see the notes after them."], "note": "Its flat form's atoms differ in height by 0.8 Å, so that form isn't a level layer.", "energies_eV": {"heaped less flat, for the whole cluster (positive if flat is lower)": {"r²SCAN+rVV10": -0.87, "PBEsol": -0.63, "rev-vdW-DF2": -0.84, "HSE06+D3(BJ)": -0.32}, "binding per atom, against lone adatoms": {"r²SCAN+rVV10": 0.78, "PBEsol": 0.75, "rev-vdW-DF2": 0.8, "HSE06+D3(BJ)": 0.56}, "binding of the last atom, against a lone adatom": {"r²SCAN+rVV10": 1.22, "PBEsol": 1.12, "rev-vdW-DF2": 1.32}, "energy per atom over the bulk metal": {"r²SCAN+rVV10": 1.95, "PBEsol": 2.0, "rev-vdW-DF2": 1.94}, "binding per atom, against free atoms": {"r²SCAN+rVV10": 3.84, "PBEsol": 4.68, "rev-vdW-DF2": 4.17, "HSE06+D3(BJ)": 3.44}, "binding against two clusters, of 4 and 2 atoms": {"r²SCAN+rVV10": 0.65, "PBEsol": 0.41, "rev-vdW-DF2": 0.58, "HSE06+D3(BJ)": -0.05}, "binding against two clusters, of 3 and 3 atoms": {"r²SCAN+rVV10": 2.37, "PBEsol": 2.13, "rev-vdW-DF2": 2.3}}, "agreement_on_the_sign": {"heaped less flat, for the whole cluster (positive if flat is lower)": "all 4 methods agree", "binding per atom, against lone adatoms": "all 4 methods agree"}, "reacted_over_the_lowest_intact_in_r²SCAN+rVV10_eV": -0.86, "structures_in_r²SCAN+rVV10": {"surface_cell_ang": [[14.16, 0.0], [7.08, 12.26]], "flat": {"shape": "three-dimensional", "raised_atoms": 0, "distances_between_neighbours_ang": [2.5, 2.51, 2.51, 2.7, 2.7, 2.71, 3.03, 3.03, 3.04], "each_atom's_nearest_in_the_slab_ang": ["Te 2.49", "Te 2.49", "Te 2.44, Te 2.51, Te 2.65", "Te 2.44, Te 2.51, Te 2.64", "Te 2.49", "Te 2.44, Te 2.51, Te 2.65"], "heights_over_the_clean_slab's_highest_atom_but_H_ang": [2.08, 2.09, 1.28, 1.28, 2.09, 1.28], "largest_move_of_a_slab_atom_but_H_ang": 0.27, "bader_charge_e": -1.1, "atoms'_Hirshfeld_moments_muB": [0.8, 0.8, 0.3, 0.3, 0.8, 0.3], "moment_of_the_cell_muB": 4.0, "highest_filled_and_lowest_empty_level_on_the_mesh_from_the_vacuum_eV": [-4.51, -4.32], "binding_within_the_cluster_lifted_off_and_frozen_eV": 12.37, "binding_of_that_frozen_cluster_to_the_slab_eV": 9.8, "distance_to_its_periodic_image_ang": 9.6, "atoms_from_its_middle_ang": ["Rh -0.86 -1.16 0.40", "Rh -0.58 1.33 0.40", "Rh -3.17 -0.03 -0.40", "Rh 1.61 -2.74 -0.40", "Rh 1.44 -0.16 0.40", "Rh 1.57 2.76 -0.40"], "nearest_slab_atoms_ang": ["Te -0.20 -1.98 -1.86", "Te 1.81 0.81 -1.86", "Te -1.61 1.16 -1.86", "Te 3.67 -2.00 -1.62", "Te -3.56 -2.19 -1.62", "Te -0.11 4.18 -1.62", "Te 1.75 -5.09 -1.60", "Te 3.53 4.05 -1.61", "Te -5.28 1.03 -1.61", "Mo 1.80 -3.04 -3.45", "Mo -3.53 -0.05 -3.45", "Mo 1.73 3.08 -3.45"]}, "heaped": {"shape": "three-dimensional", "raised_atoms": 3, "distances_between_neighbours_ang": [2.42, 2.53, 2.54, 2.54, 2.54, 2.55, 2.56, 2.59, 2.59], "each_atom's_nearest_in_the_slab_ang": ["Te 2.48, Te 2.53, Te 2.53", "Te 2.48, Te 2.52, Te 2.53", "Te 2.46, Te 2.54, Te 2.54", "Te 3.60", "Te 3.54", "Te 3.61"], "heights_over_the_clean_slab's_highest_atom_but_H_ang": [1.29, 1.28, 1.29, 3.15, 3.02, 3.17], "largest_move_of_a_slab_atom_but_H_ang": 0.18, "bader_charge_e": -0.78, "atoms'_Hirshfeld_moments_muB": [0.1, 0.1, 0.1, 1.3, 1.1, 1.3], "moment_of_the_cell_muB": 4.0, "highest_filled_and_lowest_empty_level_on_the_mesh_from_the_vacuum_eV": [-4.4, -4.09], "binding_within_the_cluster_lifted_off_and_frozen_eV": 14.89, "binding_of_that_frozen_cluster_to_the_slab_eV": 8.15, "distance_to_its_periodic_image_ang": 10.6, "atoms_from_its_middle_ang": ["Rh 0.07 2.00 -0.91", "Rh -1.69 -1.04 -0.92", "Rh 1.75 -1.00 -0.91", "Rh 0.00 -1.41 0.95", "Rh -1.32 0.76 0.82", "Rh 1.20 0.69 0.97"], "nearest_slab_atoms_ang": ["Te 0.03 -0.01 -2.37", "Te -1.75 -3.24 -2.16", "Te 1.94 3.15 -2.15", "Te -3.64 0.05 -2.12", "Te -1.85 3.15 -2.11", "Te 1.83 -3.22 -2.12", "Te 3.72 0.05 -2.12", "Mo -1.85 -1.10 -3.95", "Mo 1.92 -1.09 -3.93", "Mo 0.04 2.17 -3.94"]}, "reacted": {"shape": "three-dimensional", "distances_between_neighbours_ang": [2.46, 2.54, 2.54, 2.57, 2.6, 2.63, 2.63, 2.9, 2.99, 3.04], "each_atom's_nearest_in_the_slab_ang": ["Mo 2.43, Mo 2.54, Te 2.58, Mo 2.74", "Te 2.44, Te 2.57, Te 2.62", "Te 2.59, Te 2.71", "Te 2.49, Te 2.54, Te 2.55", "Te 3.46", "Te 2.58, Te 2.59, Te 2.73"], "heights_over_the_clean_slab's_highest_atom_but_H_ang": [-0.41, 1.32, 1.93, 1.38, 3.26, 1.79], "slab_bonds_parted": {"Mo–Te": 3}, "largest_move_of_a_slab_atom_but_H_ang": 2.12, "bader_charge_e": -1.03, "atoms'_Hirshfeld_moments_muB": [0.1, 0.2, 0.2, 0.2, 0.9, 0.3], "moment_of_the_cell_muB": 2.0, "highest_filled_and_lowest_empty_level_on_the_mesh_from_the_vacuum_eV": [-4.52, -4.29], "distance_to_its_periodic_image_ang": 9.6, "atoms_from_its_middle_ang": ["Rh 1.37 2.24 -1.96", "Rh -2.00 -1.34 -0.23", "Rh 0.43 -2.13 0.38", "Rh -0.75 1.38 -0.16", "Rh -0.56 -0.31 1.72", "Rh 1.51 0.16 0.25"], "nearest_slab_atoms_ang": ["Mo -0.58 1.71 -3.31", "Te -0.23 -0.56 -1.72", "Te -2.40 2.68 -1.51", "Mo 3.29 1.59 -3.49", "Te 1.30 2.71 0.58", "Te -4.05 -0.42 -1.48", "Te 1.36 -3.53 -1.59", "Te 3.17 -0.42 -1.66", "Te -2.22 -3.62 -1.49", "Mo 1.36 4.59 -3.37", "Mo -2.26 -1.52 -3.32", "Te 1.32 2.53 -5.11"]}}, "states_in_HSE06+D3(BJ)": {"flat": {"moment_of_the_cell_muB": 6.0, "highest_filled_and_lowest_empty_level_on_the_mesh_from_the_vacuum_eV": [-4.6, -3.85]}, "heaped": {"moment_of_the_cell_muB": 4.0, "highest_filled_and_lowest_empty_level_on_the_mesh_from_the_vacuum_eV": [-4.66, -3.87]}, "clean slab": {"band_edges_from_the_vacuum_on_a_3x3_mesh_through_Gamma_eV": [-5.21, -3.7]}, "D3's_part_of_heaped_less_flat_which_can_jump_with_coordination_eV": 0.41}, "lone_adatom": {"binding_against_the_free_atom_eV": {"r²SCAN+rVV10": 3.06, "PBEsol": 3.93, "rev-vdW-DF2": 3.37, "HSE06+D3(BJ)": 2.88}, "in_r²SCAN+rVV10": {"each_atom's_nearest_in_the_slab_ang": ["Te 2.49, Te 2.49, Te 2.49"], "heights_over_the_clean_slab's_highest_atom_but_H_ang": [1.2], "largest_move_of_a_slab_atom_but_H_ang": 0.2, "bader_charge_e": -0.24, "atoms'_Hirshfeld_moments_muB": [0.5], "moment_of_the_cell_muB": 1.0, "highest_filled_and_lowest_empty_level_on_the_mesh_from_the_vacuum_eV": [-4.8, -4.52]}}, "free_atom's_unpaired_electrons": {"r²SCAN+rVV10": 3.0, "PBEsol": 3.0, "rev-vdW-DF2": 3.0, "HSE06+D3(BJ)": 3.0}, "bulk_metal_cohesive_energy_eV": {"r²SCAN+rVV10": 5.79, "PBEsol": 6.68, "rev-vdW-DF2": 6.11}, "clean_slab_in_r²SCAN+rVV10": {"band_edges_from_the_vacuum_on_a_3x3_mesh_through_Gamma_eV": [-5.07, -3.9]}, "other_runs": "Those of the lone adatom, the clean slab and the other references are in this pair's record of two atoms, and each smaller cluster's in its own.", "notes_on_the_results": {"doubts": ["With 3 and 6 Rh a reacted structure lies lower in r²SCAN+rVV10, so the intact ones that the energies use are only metastable."]}, "run_times": ["relaxations with a learned potential, and not DFT, 5 runs (54 atoms): 1 to 16 s each on one shared H100.", "search for a cluster's structures on the learned potential PET-MAD-S v1.6.0 (54 atoms): 289 s on 8 vCPUs (AMD EPYC).", "search for a cluster's structures on the learned potential PET-OMat-S v1.0.0 (54 atoms): 234 s on 8 vCPUs (AMD EPYC).", "r²SCAN+rVV10 points of a first look at a cluster, in the DFT code, 10 runs (54 atoms): 160 to 814 s each on 8 vCPUs (AMD EPYC, AMD EPYC 9755, Intel Xeon).", "r²SCAN+rVV10 points of a first look at a cluster (first steps chosen on PET-MAD-S v1.6.0, corrected to them), in the DFT code, 6 runs (54 atoms): 285 to 718 s each on 8 vCPUs (AMD EPYC, AMD EPYC 9755, Intel Xeon).", "r²SCAN+rVV10 points of a first look at a cluster (first steps chosen on PET-OMat-S v1.0.0, corrected to them), in the DFT code, 5 runs (54 atoms): 180 to 597 s each on 8 vCPUs (AMD EPYC, AMD EPYC 9755, Intel Xeon).", "r²SCAN+rVV10 points that relax a cluster, in the DFT code, 5 runs (54 atoms): 141 to 248 s each on 8 vCPUs (AMD EPYC, AMD EPYC 9755).", "r²SCAN+rVV10 points that relax a cluster (first steps chosen on PET-OMat-S v1.0.0, corrected to them), in the DFT code (54 atoms): 202 s on 8 vCPUs (AMD EPYC).", "r²SCAN+rVV10 points that relax a cluster (first steps chosen on PET-MAD-S v1.6.0, corrected to them), in the DFT code, 2 runs (54 atoms): 230 to 379 s each on 8 vCPUs (AMD EPYC, AMD EPYC 9755).", "r²SCAN+rVV10 points that relax a cluster, with the search for lower states, in the DFT code, 3 runs (54 atoms): 1,627 to 6,126 s each on 16 vCPUs (Intel Xeon).", "r²SCAN+rVV10 points that relax a cluster, with the search for lower states (first steps chosen on PET-MAD-S v1.6.0, corrected to them), in the DFT code (54 atoms): 1,961 s on 16 vCPUs (Intel Xeon Platinum 8488C).", "PBEsol points that relax a cluster, with the search for lower states, in the DFT code (54 atoms): 934 s on 16 vCPUs (Intel Xeon).", "rev-vdW-DF2 points that relax a cluster, with the search for lower states, in the DFT code (54 atoms): 349 s on 16 vCPUs (AMD EPYC).", "HSE06+D3(BJ) single point of a cluster on its slab, with the search for lower states, in the DFT code, 2 runs (54 atoms): 142 to 197 s each on one H100.", "r²SCAN+rVV10 single points of a cluster lifted off its slab, with the search for lower states, in the DFT code, 2 runs (6 atoms): 1,047 to 1,302 s each on 8 vCPUs (Intel Xeon).", "PBEsol points that relax a cluster, with the search for lower states (first steps chosen on PET-MAD-S v1.6.0, corrected to them), in the DFT code (54 atoms): 1,000 s on 16 vCPUs (Intel Xeon).", "rev-vdW-DF2 points that relax a cluster, with the search for lower states (first steps chosen on PET-MAD-S v1.6.0, corrected to them), in the DFT code (54 atoms): 544 s on 16 vCPUs (AMD EPYC)."]}